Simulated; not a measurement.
{"formula": "Ba2Pt7O18", "space_group": "P-1", "property": "effective masses", "method": {"name": "r²SCAN without spin–orbit coupling or phonons, as the bare bands' conductivity masses, averaged over each edge's carriers at 300 K", "program": "The DFT code and BoltzTraP2 26.3.1", "known_error": "Our tests don't cover masses that fail their checks, or that are from a gap under 0.1 eV."}, "notes": ["Carrier masses, by BoltzTraP2 on the DFT code's bands in r²SCAN without spin–orbit coupling, whose gap is 0.05 eV. They are averaged over the carriers in all of a band edge's valleys at 300 K, with one relaxation time. Below, k is in the reciprocal axes of the conventional cell. The figures in these notes are only a guide, and aren't given as values.", "The remaining notes are on the crystal's structure and ground state.", "Where the moments lie on non-metals, the gap in r²SCAN can be far narrower than a hybrid functional's.", "r²SCAN can choose the wrong magnetic order, or give one to a crystal that really has none."], "caution": "Some of these results are doubtful; see the notes after them.", "structure": {"cell": {"a": 6.786, "b": 7.109, "c": 7.531, "alpha": 92.39, "beta": 95.78, "gamma": 114.37}, "sites": [["Ba", "2i", 0.3174, 0.689, 0.121], ["Pt", "1a", 0, 0, 0], ["Pt", "2i", 0.174, 0.3796, 0.6958], ["Pt", "2i", 0.1873, 0.8724, 0.6798], ["Pt", "2i", 0.4019, 0.2861, 0.3867], ["O", "2i", 0.0821, 0.2808, 0.9282], ["O", "2i", 0.085, 0.5983, 0.7737], ["O", "2i", 0.0973, 0.1098, 0.2619], ["O", "2i", 0.1173, 0.7791, 0.4266], ["O", "2i", 0.2726, 0.9969, 0.9317], ["O", "2i", 0.2948, 0.1739, 0.6198], ["O", "2i", 0.3092, 0.511, 0.4763], ["O", "2i", 0.4725, 0.5606, 0.8164], ["O", "2i", 0.4946, 0.9238, 0.6729]], "relaxed_in": "r²SCAN", "starting_structure": "a guess, made by putting other elements into another crystal's structure, and relaxing or resizing it with learned potentials"}, "values": {"electron_mass_mₑ": null, "hole_mass_mₑ": null}, "ground_state": {"method": "r²SCAN", "program": "dft", "energy_above_hull_meV_per_atom": 0, "magnetic_order": "ferrimagnetic", "kind_of_order_is_decided_in_this_method": false}, "notes_on_the_results": {"notes": ["Electrons, whose edge lies at the zone-boundary point k = (−0.5, 0.5, 0.5): 5.21 mₑ at 8° from c, 14.5 at 13° from [110] and 27.4 at 4° from [1−10], with a harmonic mean of 10.1. Their density-of-states mass, that of one band with both spins which would hold as many carriers as all their valleys do, is 6.06 mₑ. At the edge's own wavevector, the next band of its spin lies 0.37 eV higher. Among the states within 0.1 eV of the edge, that vertical distance falls to about 0.25 eV. The other spin's edge lies about 0.05 eV higher.", "Holes, whose edge lies at a point near k = (0.29, 0.03, 0.17): 2.00 mₑ at 16° from b, 7.75 at 10° from [111] and 15.5 at 19° from [10−1], with a harmonic mean of 4.33. Their density-of-states mass, that of one band with both spins which would hold as many carriers as all their valleys do, is 5.21 mₑ. At the edge's own wavevector, the next band of its spin lies 0.24 eV lower. Among the states within 0.1 eV of the edge, that vertical distance falls to about 0.01 eV. The other spin's edge lies about 0.03 eV lower.", "With a gap under 0.1 eV the masses are unsure, since a slight error in the levels could close it, or change a light mass greatly.", "The remaining notes are on the crystal's structure and ground state.", "The magnetic order is undecided, since the lowest states are too close to rank with confidence."]}, "run_times": {"this_property": ["r²SCAN single point with band energies, 6 runs (27 atoms, 315 k-points, spin-polarised): from 3.0 min (bands at 1 k-point) to 5.7 min (bands at 320 k-points) on 16 vCPUs (AMD EPYC), summing to 28 min.", "BoltzTraP2, band interpolation and Boltzmann transport (27 atoms, 14 bands, 620 irreducible k-points): 11 s on 4 vCPUs (Intel Xeon).", "Together these used 7.6 vCPU-hours."]}}